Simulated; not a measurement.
{"material": "I4/m Nb₅Te₄(110) on R-3c LaAlO₃(10-14)", "family": "metals on semiconductors and insulators", "design": {"substrate": "LaAlO3", "film": "Nb5Te4", "fit": 1}, "method": "One abrupt interface between two stoichiometric slabs in vacuum, at 0 K, with the film strained to the substrate. Indices are on the axes of each space group's standard setting. Each crystal was relaxed beforehand in r²SCAN+rVV10 in VASP. The learned potential PET-MAD ranked its faces and endings, and with D3 chose the arrangement, and but for magnetic metals and some other magnets set the film's thinning and inner displacements and each slab's far face, which DFT holds as they are. r²SCAN+rVV10 in our DFT code (PAW, 480 eV, dipole correction) relaxed up to 6 Å on each side of the interface, and the same atoms of each slab alone, for up to three pairs of endings. The values are those of the pair with the highest work of separation less the cost of its two cuts, which is the potential's less what the bare slabs gain in DFT. Band edges are those of the unstrained bulk crystals in HSE06, plus any spin–orbit shift from r²SCAN in VASP, lined up by the atoms' potentials in each slab's middle, and followed to the interface along any field there.", "check_against_measurements": {"summary": "The barriers were compared with published measurements on 249 pairs, whatever face was measured and with a pair's two barriers related by its measured gap, and were 0.45 eV off for electrons and 0.53 for holes (root mean square), with the largest misses on wide gaps. Their differences between two substrates under one metal beat predicting none, though for electrons only narrowly without the gaps of over 5 eV, but those between two metals on one substrate didn't: they were 0.44 eV off against 0.38, though 70% of those measured at 0.2 eV or more had the right sign. The works were compared with those of 62 pairs, mostly from liquid drops on ceramics or glass and then raised by 28% (the median by which the solid metals' calculated surface energies exceed their liquids' measured surface tensions), and were 0.76 J/m² too high on average, most of all on nitrides, SiC and diamond, and their differences were worse than predicting none (1.04 against 0.54 J/m²). The dipole is unchecked. Where two metals' barriers were calculated to differ by 0.65 eV or more, the measured difference was typically a third of that, so a ranking of metals is the calculation's, and may not hold in real contacts. The 25 electron barriers that were calculated at 0.6 eV or less, with 1.5 eV or more for holes, were 0.5 eV too low on average. About a fifth of the library was added after this comparison: most of its magnets, ordered alloys and semimetals, every crystal of over 24 atoms, and those with Pr, Nd or a noble gas. Eleven electron barriers with those metals, seven of them Cr's, were then 0.77 eV off, or 0.43 without Cr on BN, which was 2.2 eV too low. Three more were stopped unfinished.", "properties": {"electron barrier": {"bar": "missed, with an error in a change of substrate of 0.63 eV, against a bar of 0.40 and 1.31 for predicting no change", "least_change_taken_as_resolved": "0.65 eV"}, "hole barrier": {"bar": "missed, with an error in a change of substrate of 0.80 eV, against a bar of 0.40 and 1.71 for predicting no change", "least_change_taken_as_resolved": "0.8 eV"}}, "failed": {"a barrier's change between two metals on one substrate": "an error of 0.44 eV, against a bar of 0.40 and 0.38 for predicting no change", "work of separation": "an error in a change of 1.04 J/m², against a bar of 0.45 and 0.54 for predicting no change"}}, "known_limit": "Against measurements of liquid metals on crystals with a gap, this method's works of separation did worse than predicting no change. They are those of ideal, clean faces, and can be many times the measured ones, above all on diamond, SiC and nitrides.", "warnings": ["Nothing tests how far the two crystals would react in time, or whether this interface could be grown. Other faces, endings or oxygen contents can give very different values."], "caution": "Some of these results are doubtful; see the notes after them.", "substrate": {"formula": "LaAlO3", "space_group": "R-3c", "lattice_lengths_A": [5.35, 5.35, 13.066], "face": "(10-14)", "cells_in_the_ending": 1, "outer_planes_before_relaxing": "O₂, La₂Al₂O₂ at 1.3 Å, O₄ at 2.6 Å (the cut goes through a plane of O₄, and leaves it partly filled, with O₂)", "on_the_relaxed_bare_face": "each element's outermost atom lies at a depth of 0.0 Å for O, 0.9 Å for La and 1.1 Å for Al", "hse06_gap_eV": 5.24, "r2scan_rvv10_gap_without_spin_orbit_coupling_eV": 4.34, "spin_orbit_coupling_included": true, "bare_ionisation_energy_eV": 7.54, "bare_electron_affinity_eV": 2.3}, "film": {"formula": "Nb5Te4", "space_group": "I4/m", "lattice_lengths_A": [10.336, 10.336, 3.685], "face": "(110)", "cells_in_the_ending": 1, "outer_planes_before_relaxing": "NbTe, Te at 0.9 Å, Nb at 2.0 Å, Nb at 2.5 Å", "on_the_relaxed_bare_face": "each element's outermost atom lies at a depth of 0.0 Å for Te and 0.7 Å for Nb", "note": "The lattice lengths are the unstrained crystal's, and the bare levels the strained film's.", "bare_work_function_eV": 3.88}, "fit": "3 cells of Nb₅Te₄(110) on 2 of LaAlO₃(10-14), with [1-1-3] along [3-2-1-1], in 80.9 Å² and 194 atoms; the film is strained by +3.4% and −3.2% in the plane and +0.0% along its normal", "values": {"electron_barrier_eV": 1.24, "hole_barrier_eV": 4.0, "work_of_separation_J_per_m2": 0.63, "shortest_distance_across_A": 2.24, "interface_dipole_eV": 0.34}, "standard_errors": {}, "definitions": {"electron_barrier_eV": "The substrate's conduction edge less the Fermi level.", "hole_barrier_eV": "The Fermi level less the substrate's valence edge.", "work_of_separation_J_per_m2": "The energy to part the interface into two relaxed slabs, with the film still strained.", "shortest_distance_across_A": "The shortest distance between an atom of the substrate and one of the film.", "interface_dipole_eV": "How far joining raises the film's levels against the substrate's, from where a common vacuum level puts them."}, "search": ["the learned potential PET-MAD, with D3's dispersion, relaxed 48 placings of 3 pairs of endings, and has a work of separation of 0.94 J/m² for this one", "LaAlO₃ ends, before relaxing and in one cell of its face, in O₂, La₂Al₂O₂ at 1.3 Å, O₄ at 2.6 Å (the cut goes through a plane of O₄, and leaves it partly filled, with O₂)", "Nb₅Te₄ ends, before relaxing and in one cell of its face, in NbTe, Te at 0.9 Å, Nb at 2.0 Å, Nb at 2.5 Å"], "other_endings": ["in the same DFT with LaAlO₃ ending in O₂, La₂Al₂O₂ at 1.4 Å, O₄ at 2.7 Å (the cut goes through a plane of O₄, and leaves it partly filled, with O₂), which ranks 0.11 J/m² behind: electron barrier 1.17 eV, hole barrier 4.08 eV, dipole +0.30 eV and work of separation 0.63 J/m², with a bare ionisation energy of 7.66 eV for LaAlO₃ and Nb–O nearest across (its joined cell's furthest atom, of O, moved 0.64 Å)", "in the same DFT with LaAlO₃ ending in O₂, La₂Al₂O₂ at 1.4 Å, O₄ at 2.7 Å (the cut goes through a plane of O₄, and leaves it partly filled, with O₂), which ranks 0.11 J/m² behind: electron barrier 1.34 eV, hole barrier 3.90 eV, dipole +0.32 eV and work of separation 0.68 J/m², with a bare ionisation energy of 7.46 eV for LaAlO₃ and Nb–O nearest across (its joined cell's furthest atom, of Nb, moved 0.45 Å)"], "bonding": "shortest distance across 2.24 Å (Nb–O, the film's atom first); contacts within 1.17 times their covalent radii and 0.7 Å of both atoms' shortest: Nb–O 2.5 per nm² at 2.24–2.35 Å, Te–La 6.2 per nm² at 3.22–3.90 Å", "structure": {"cell_A": [[5.35, 7.558, 0.0], [-5.35, 7.558, 0.0], [0.0, 0.0, 46.08]], "symbols": "O O La La Al Al O O O O O O La La Al Al O O O O O O La La Al Al O O O O O O La La Al Al O O O O O O La La Al Al O O O O O O La La Al Al O O O O O O La La Al Al O O O O O O La La Al Al O O O O O O La La Al Al O O O O O O La La Al Al O O O O O O La La Al Al O O O O O O La La Al Al O O O O O O La La Al Al O O O O O O La La Al Al O O O O Te Nb Te Nb Nb Nb Te Nb Te Te Nb Te Nb Nb Nb Te Nb Te Te Nb Te Nb Nb Nb Te Nb Te Te Nb Te Nb Nb Nb Te Nb Te Te Nb Te Nb Nb Nb Te Nb Te Te Nb Te Nb Nb Nb Te Nb Te", "substrate_atoms": 140, "positions_from_the_learned_potential_A": [[1.68, 3.75, 6.88], [-1.68, 7.53, 6.88], [-2.68, 9.4, 7.83], [2.68, 5.62, 7.82], [5.14, 7.52, 7.97], [0.21, 11.3, 7.97], [0.04, 1.84, 7.85], [-0.03, 13.18, 7.85], [-1.44, 11.26, 8.98], [1.44, 7.48, 8.98], [-1.19, 7.56, 9.48], [1.19, 3.78, 9.48], [-0.01, 13.19, 10.58], [0.01, 9.41, 10.58], [-2.67, 11.3, 10.56], [2.67, 7.52, 10.56], [2.75, 5.63, 10.55], [-2.75, 9.41, 10.55], [1.22, 7.45, 11.77], [-1.22, 11.23, 11.77], [1.47, 3.82, 12.04], [-1.47, 7.6, 12.04], [-2.67, 9.42, 13.23], [2.67, 5.64, 13.23], [-0.0, 15.09, 13.23], [-0.0, 11.31, 13.23], [0.15, 1.86, 13.23], [-0.15, 13.2, 13.23], [-1.41, 11.21, 14.49], [1.41, 7.43, 14.49], [-1.26, 7.64, 14.64], [1.26, 3.86, 14.64], [-0.0, 13.21, 15.9], [-0.0, 9.43, 15.9], [-2.67, 11.32, 15.9], [2.67, 7.54, 15.9], [2.83, 5.65, 15.9], [-2.83, 9.43, 15.9], [1.26, 7.43, 17.16], [-1.26, 11.21, 17.16], [1.41, 3.87, 17.31], [-1.41, 7.65, 17.31], [-2.67, 9.43, 18.57], [2.67, 5.65, 18.57], [-0.0, 15.1, 18.57], [-0.0, 11.32, 18.57], [0.15, 1.88, 18.57], [-0.15, 13.21, 18.57], [-1.44, 11.25, 19.82], [1.47, 7.47, 19.77], [-1.22, 7.62, 20.05], [1.23, 3.83, 20.05], [-0.03, 13.21, 21.21], [-0.01, 9.47, 21.22], [-2.68, 11.33, 21.26], [2.66, 7.55, 21.24], [2.74, 5.66, 21.28], [-2.75, 9.43, 21.29], [1.15, 7.54, 22.3], [-1.24, 11.3, 22.43], [1.47, 3.8, 22.84], [-1.48, 7.57, 22.86], [-2.67, 9.41, 23.95], [2.66, 5.7, 24.0], [-5.17, 7.52, 23.8], [-0.09, 3.77, 23.83], [0.04, 1.85, 23.87], [-0.1, 13.22, 23.95], [-1.67, 11.34, 25.1], [1.64, 7.57, 24.84], [1.68, 11.31, 6.88], [3.67, 7.53, 6.88], [2.67, 9.4, 7.83], [-2.67, 5.62, 7.82], [-0.21, 7.52, 7.97], [0.21, 3.74, 7.97], [0.04, 9.4, 7.85], [-0.03, 5.63, 7.85], [-1.44, 3.7, 8.98], [-3.91, 7.48, 8.98], [4.16, 7.56, 9.48], [1.19, 11.34, 9.48], [-0.01, 5.63, 10.58], [0.01, 1.85, 10.58], [2.68, 11.3, 10.56], [-2.68, 7.52, 10.56], [-2.6, 5.63, 10.55], [2.6, 9.41, 10.55], [-4.13, 7.45, 11.77], [-1.22, 3.67, 11.77], [1.47, 11.38, 12.04], [3.88, 7.6, 12.04], [2.67, 9.42, 13.23], [-2.67, 5.64, 13.23], [-0.0, 7.53, 13.23], [-0.0, 3.75, 13.23], [0.15, 9.42, 13.23], [-0.15, 5.64, 13.23], [-1.41, 3.65, 14.49], [-3.94, 7.43, 14.49], [4.09, 7.64, 14.64], [1.26, 11.42, 14.64], [-0.0, 5.65, 15.9], [-0.0, 1.87, 15.9], [2.67, 11.32, 15.9], [-2.67, 7.54, 15.9], [-2.52, 5.65, 15.9], [2.52, 9.43, 15.9], [-4.09, 7.43, 17.16], [-1.26, 3.65, 17.16], [1.41, 11.43, 17.31], [3.94, 7.65, 17.31], [2.67, 9.43, 18.57], [-2.67, 5.65, 18.57], [-0.0, 7.54, 18.57], [-0.0, 3.76, 18.57], [0.15, 9.43, 18.57], [-0.15, 5.65, 18.57], [-1.43, 3.69, 19.82], [-3.88, 7.47, 19.77], [4.12, 7.62, 20.05], [1.23, 11.4, 20.05], [-0.01, 5.67, 21.21], [0.0, 1.88, 21.21], [-2.66, 3.78, 21.26], [-2.69, 7.53, 21.24], [-2.58, 5.65, 21.27], [2.6, 9.45, 21.29], [-4.19, 7.48, 22.3], [-1.24, 3.73, 22.45], [1.46, 11.4, 22.89], [3.86, 7.58, 22.84], [2.69, 9.46, 23.93], [-2.61, 5.65, 24.04], [0.17, 7.57, 23.81], [-0.18, 11.36, 23.88], [0.02, 9.48, 23.87], [-0.01, 5.69, 23.89], [-1.29, 3.77, 25.19], [-3.69, 7.47, 24.84], [-0.62, 4.71, 39.2], [-0.62, 10.16, 38.51], [-2.4, 7.99, 38.58], [-2.4, 5.59, 37.13], [-0.62, 3.28, 36.56], [-0.62, 8.39, 36.32], [-0.62, 5.84, 34.95], [-2.4, 3.68, 34.42], [-2.4, 9.05, 34.18], [-2.4, 4.8, 31.9], [-2.4, 10.17, 31.65], [-0.65, 8.0, 31.17], [-0.65, 5.46, 29.78], [1.17, 3.19, 29.42], [-2.48, 8.36, 29.0], [-2.46, 5.92, 27.6], [-0.88, 3.68, 27.28], [-0.57, 8.92, 26.94], [2.95, 4.71, 39.2], [2.95, 10.16, 38.51], [1.17, 7.99, 38.58], [1.17, 5.59, 37.13], [-2.4, 10.84, 36.56], [2.95, 8.39, 36.32], [2.95, 5.84, 34.95], [1.17, 3.68, 34.42], [1.17, 9.05, 34.18], [1.17, 4.8, 31.9], [1.17, 10.17, 31.65], [2.97, 8.0, 31.12], [3.03, 5.44, 29.75], [-0.62, 10.55, 29.51], [1.12, 8.11, 29.02], [1.18, 5.64, 27.55], [-2.08, 11.23, 27.26], [2.88, 8.97, 27.1], [1.17, 12.27, 39.2], [1.17, 2.6, 38.51], [4.73, 7.99, 38.58], [-0.62, 13.14, 37.13], [1.17, 10.84, 36.56], [-4.18, 8.39, 36.32], [1.17, 13.4, 34.95], [-0.62, 11.24, 34.42], [-0.62, 1.49, 34.18], [-0.62, 12.36, 31.9], [-0.62, 2.61, 31.65], [-4.18, 7.99, 31.22], [1.14, 12.99, 29.78], [2.94, 10.6, 29.51], [-0.49, 0.82, 29.02], [-0.56, 13.52, 27.5], [1.12, 11.24, 27.54], [1.17, 1.77, 26.95]], "relaxed_positions_A": [[1.68, 3.75, 6.88], [-1.68, 7.53, 6.88], [-2.68, 9.4, 7.83], [2.68, 5.62, 7.82], [5.14, 7.52, 7.97], [0.21, 11.3, 7.97], [0.04, 1.84, 7.85], [-0.03, 13.18, 7.85], [-1.44, 11.26, 8.98], [1.44, 7.48, 8.98], [-1.19, 7.56, 9.48], [1.19, 3.78, 9.48], [-0.01, 13.19, 10.58], [0.01, 9.41, 10.58], [-2.67, 11.3, 10.56], [2.67, 7.52, 10.56], [2.75, 5.63, 10.55], [-2.75, 9.41, 10.55], [1.22, 7.45, 11.77], [-1.22, 11.23, 11.77], [1.47, 3.82, 12.04], [-1.47, 7.6, 12.04], [-2.67, 9.42, 13.23], [2.67, 5.64, 13.23], [0.0, 15.09, 13.23], [0.0, 11.31, 13.23], [0.15, 1.86, 13.23], [-0.15, 13.2, 13.23], [-1.41, 11.21, 14.49], [1.41, 7.43, 14.49], [-1.26, 7.64, 14.64], [1.26, 3.86, 14.64], [0.0, 13.21, 15.9], [0.0, 9.43, 15.9], [-2.67, 11.32, 15.9], [2.67, 7.54, 15.9], [2.83, 5.65, 15.9], [-2.83, 9.43, 15.9], [1.26, 7.43, 17.16], [-1.26, 11.21, 17.16], [1.41, 3.87, 17.31], [-1.41, 7.65, 17.31], [-2.67, 9.43, 18.57], [2.67, 5.65, 18.57], [0.0, 15.1, 18.57], [0.0, 11.32, 18.57], [0.15, 1.88, 18.57], [-0.15, 13.21, 18.57], [-1.46, 11.25, 19.79], [1.49, 7.47, 19.75], [-1.21, 7.63, 20.06], [1.22, 3.84, 20.06], [-0.02, 13.22, 21.24], [-0.0, 9.46, 21.23], [-2.67, 11.34, 21.27], [2.66, 7.55, 21.25], [2.74, 5.66, 21.26], [-2.75, 9.44, 21.28], [1.14, 7.53, 22.29], [-1.21, 11.31, 22.4], [1.47, 3.8, 22.87], [-1.48, 7.57, 22.85], [-2.65, 9.43, 23.98], [2.68, 5.69, 24.04], [-5.16, 7.53, 23.8], [-0.12, 3.77, 23.85], [0.03, 1.86, 23.87], [-0.07, 13.23, 23.93], [-1.62, 11.34, 25.08], [1.64, 7.57, 24.83], [1.68, 11.31, 6.88], [3.67, 7.53, 6.88], [2.67, 9.4, 7.83], [-2.67, 5.62, 7.82], [-0.21, 7.52, 7.97], [0.21, 3.74, 7.97], [0.04, 9.4, 7.85], [-0.03, 5.63, 7.85], [-1.44, 3.7, 8.98], [-3.91, 7.48, 8.98], [4.16, 7.56, 9.48], [1.19, 11.34, 9.48], [-0.01, 5.63, 10.58], [0.01, 1.85, 10.58], [2.68, 11.3, 10.56], [-2.68, 7.52, 10.56], [-2.6, 5.63, 10.55], [2.6, 9.41, 10.55], [-4.13, 7.45, 11.77], [-1.22, 3.67, 11.77], [1.47, 11.38, 12.04], [3.88, 7.6, 12.04], [2.67, 9.42, 13.23], [-2.67, 5.64, 13.23], [0.0, 7.53, 13.23], [0.0, 3.75, 13.23], [0.15, 9.42, 13.23], [-0.15, 5.64, 13.23], [-1.41, 3.65, 14.49], [-3.94, 7.43, 14.49], [4.09, 7.64, 14.64], [1.26, 11.42, 14.64], [0.0, 5.65, 15.9], [0.0, 1.87, 15.9], [2.67, 11.32, 15.9], [-2.67, 7.54, 15.9], [-2.52, 5.65, 15.9], [2.52, 9.43, 15.9], [-4.09, 7.43, 17.16], [-1.26, 3.65, 17.16], [1.41, 11.43, 17.31], [3.94, 7.65, 17.31], [2.67, 9.43, 18.57], [-2.67, 5.65, 18.57], [0.0, 7.54, 18.57], [0.0, 3.76, 18.57], [0.15, 9.43, 18.57], [-0.15, 5.65, 18.57], [-1.45, 3.68, 19.8], [-3.86, 7.47, 19.75], [4.14, 7.62, 20.05], [1.22, 11.4, 20.06], [-0.02, 5.67, 21.24], [-0.0, 1.89, 21.24], [-2.67, 3.79, 21.27], [-2.68, 7.54, 21.25], [-2.58, 5.66, 21.25], [2.6, 9.45, 21.28], [-4.2, 7.5, 22.29], [-1.22, 3.74, 22.44], [1.48, 11.41, 22.89], [3.86, 7.58, 22.84], [2.69, 9.46, 23.97], [-2.62, 5.66, 24.1], [0.17, 7.57, 23.81], [-0.18, 11.36, 23.87], [0.03, 9.48, 23.85], [-0.02, 5.68, 23.9], [-1.35, 3.77, 25.18], [-3.69, 7.5, 24.84], [-0.63, 4.59, 39.3], [-0.63, 10.03, 38.61], [-2.41, 7.87, 38.68], [-2.41, 5.46, 37.22], [-0.63, 3.16, 36.66], [-0.62, 8.27, 36.42], [-0.62, 5.72, 35.05], [-2.41, 3.56, 34.52], [-2.41, 8.93, 34.28], [-2.41, 4.68, 31.99], [-2.41, 10.05, 31.75], [-0.66, 7.86, 31.19], [-0.71, 5.3, 29.84], [1.17, 3.09, 29.53], [-2.51, 8.33, 29.01], [-2.49, 5.92, 27.62], [-0.93, 3.67, 27.38], [-0.58, 8.87, 26.96], [2.94, 4.59, 39.3], [2.94, 10.03, 38.61], [1.16, 7.87, 38.68], [1.16, 5.46, 37.22], [-2.41, 10.72, 36.66], [2.94, 8.27, 36.42], [2.94, 5.72, 35.05], [1.16, 3.56, 34.52], [1.16, 8.93, 34.28], [1.16, 4.68, 31.99], [1.16, 10.05, 31.75], [2.97, 7.87, 31.15], [3.06, 5.3, 29.8], [-0.61, 10.43, 29.6], [1.1, 8.05, 29.06], [1.17, 5.59, 27.63], [-2.04, 11.22, 27.38], [2.87, 8.92, 27.14], [1.16, 12.15, 39.3], [1.16, 2.48, 38.61], [4.73, 7.87, 38.68], [-0.63, 13.02, 37.22], [1.16, 10.72, 36.66], [-4.19, 8.27, 36.42], [1.16, 13.28, 35.05], [-0.63, 11.12, 34.52], [-0.63, 1.37, 34.28], [-0.63, 12.24, 31.99], [-0.62, 2.49, 31.75], [-4.19, 7.88, 31.23], [1.14, 12.85, 29.81], [2.92, 10.47, 29.6], [-0.49, 0.78, 29.04], [-0.54, 13.52, 27.5], [1.07, 11.2, 27.63], [1.16, 1.81, 26.99]], "largest_force_eV_per_A": 0.075}, "notes_on_the_results": {"warnings": ["LaAlO₃'s bare levels, and so the dipole, are those of its partly filled plane, and may be far from a real surface's. So may the line-up, where the crystals hardly bond."]}, "run_times": ["structure search with the learned potential PET-MAD and D3 (194 atoms): 493 s on 16 vCPUs (Intel Xeon).", "r²SCAN+rVV10 potentials and edges of a bulk crystal in our DFT code (10 atoms): 9 s on 16 vCPUs (Intel Xeon).", "HSE06 band edges of a bulk crystal in our DFT code (10 atoms): 6 s on 16 vCPUs (AMD EPYC).", "r²SCAN+rVV10 relaxation of a slab in our DFT code, 7 runs (54 to 194 atoms): 45 to 1,059 s each on 16 vCPUs (AMD EPYC, Intel Xeon).", "r²SCAN+rVV10 single point of a slab in our DFT code, 7 runs (54 to 194 atoms): 57 to 626 s each on 16 vCPUs (AMD EPYC, Intel Xeon)."]}